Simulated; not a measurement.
{"title": "Mg (adatom) + Ga (top layer) → Mg (top layer) + Ga (adatom), on GaP(110)", "sort": "incorporation of an adatom", "process": "epitaxy on GaP from the vapour, or its doping, pretreatment or contamination", "equation": "Mg (adatom) + Ga (top layer) → Mg (top layer) + Ga (adatom)", "surface": "GaP(110): unreconstructed, and the face of cleavage rather than the usual one of growth. It is clean.", "series": [{"series": "incorporation of an adatom, as the dopant changes (its sublattice: cation sites; crystal: GaP; face: (110); cover: none)", "what_changes": "the dopant", "here": "Mg"}, {"series": "incorporation of an adatom, as the crystal changes (dopant: Mg; its sublattice: cation sites; face: (110); cover: none)", "what_changes": "the crystal", "here": "GaP"}], "method": {"slab": "The slab has 5 atomic layers, and was built at the bulk's r²SCAN+rVV10 lattice constants. Its lowest layer is held, as is the underside's ending of H. The top's reconstruction and cover were chosen, and weren't tested against others. For this record DFT relaxed all but the 24 held atoms of the slab's 73 (Ga₃₀MgP₃₀H₁₂), in a periodic cell of 11.53 by 10.87 Å at 90° (1.25 nm²) that is 22.5 Å high.", "dft": "Plane-wave PAW DFT in our DFT code, with a cutoff of 510 eV (around which the plane waves fade out), a 2×2 mesh of k-points shifted from Γ by 0.5 and 0.5 of a step, Gaussian smearing of 0.02 eV and a dipole correction. Structures were converged on r²SCAN+rVV10's own forces, to 0.03 eV/Å unless a doubt says otherwise, by our optimiser, in which a learned potential only chooses the next point. Each energy is then a single point with a search for lower electronic states, magnetic ones included. The values in HSE06-D3(BJ), rev-vdW-DF2, RPBE and ωB97M-V are such single points on r²SCAN+rVV10's structures, and not those methods' own minima or saddles. RPBE has no dispersion term, so can put a state that dispersion binds, as it does a large adsorbed molecule, far too high.", "search": "Where a state's sites or forms were searched, that was done with the potential PET-MAD (PET-MAD-S 1.6, learned from r²SCAN without spin), with D3(BJ) added. DFT relaxed the lowest few, and its lowest is given, passing over any that were seen to have split or swapped atoms. A lower form may exist."}, "known_errors": ["This sort of energy hasn't been checked against measurements.", "On our structures, mostly of non-metals, VASP's single points repeated 133 of r²SCAN+rVV10's barriers to 0.008 eV on average (1% of their mean size), and 159 reaction energies to 0.012 eV (1%). A finer k-mesh moved such values by under 0.01 eV on average (under 1%), and by 0.17 eV at most.", "Energies are electronic ones, extrapolated to no smearing, with no zero-point, thermal or entropy terms and no spin–orbit coupling. They hold for this slab and coverage, and the slab's size wasn't varied for this case."], "values": [{"quantity": "incorporation energy", "definition": "The change in energy as an adatom of Mg and one Ga atom of the top layer swap roles, which is negative where that is favoured. Each adatom is in the lowest place that was found near the site, other than those in which it enters the lattice, which can be lower. No path between the two was calculated.", "eV": {"r²SCAN+rVV10": -0.37, "HSE06-D3(BJ)": -0.39, "rev-vdW-DF2": -0.36, "RPBE": -0.36, "ωB97M-V": -0.4}, "agreement": "The slab's 4 methods with dispersion agree on the sign, and span 0.04 eV, or 11% of r²SCAN+rVV10's value. RPBE, without dispersion, has the same sign as r²SCAN+rVV10."}], "states": {"about": "All of these are r²SCAN+rVV10's, unless a key names another method. An atom's number is its place in the cell, and a bonded neighbour is any atom within about 1.3 times the sum of the covalent radii, which at a saddle can be a mere contact. A slab's gap and edges are those of the whole thin slab at its k-points, surface states and underside included, so they aren't the material's own. Those points omit Γ, so they can overstate even the slab's gap, and serve only to compare states. The dipole is the whole cell's, and is positive where its positive end is on top.", "each": [{"state": "Mg as an adatom", "formula": "Ga₃₀MgP₃₀H₁₂", "forms_relaxed_by_dft": 2, "bonded_neighbours_Å": {"Mg73": "Ga11 2.57, Ga5 3.28, P2 2.66, P3 2.67", "Ga5": "P17 2.26, P3 2.31, P2 2.31, Mg73 3.28"}, "bader_charges_e": {"Mg73": 1.4, "Ga5": 0.83}, "gap_eV": {"r²SCAN+rVV10": 1.28, "HSE06-D3(BJ)": 1.67}, "band_edges_from_the_vacuum_eV": {"r²SCAN+rVV10": {"highest_filled": -4.79, "lowest_empty": -3.51}, "HSE06-D3(BJ)": {"highest_filled": -4.96, "lowest_empty": -3.29}}, "dipole_e_Å": 0.05, "positions_Å": "P2 3.91 1.21 15.07; P3 7.62 1.21 15.07; Ga5 5.77 2.44 14.45; Ga11 5.77 -2.84 15.17; P17 5.77 4.13 12.95; Mg73 5.76 -0.43 16.05"}, {"state": "Mg in the top layer, and the Ga atom that it displaced as an adatom nearby", "formula": "Ga₃₀MgP₃₀H₁₂", "forms_relaxed_by_dft": 3, "bonded_neighbours_Å": {"Ga73": "P2 2.48, P1 2.60, Ga10 2.57", "Mg5": "P3 2.45, P17 2.49, P2 2.54"}, "bader_charges_e": {"Ga73": 0.51, "Mg5": 1.59}, "gap_eV": {"r²SCAN+rVV10": 1.88, "HSE06-D3(BJ)": 2.33}, "band_edges_from_the_vacuum_eV": {"r²SCAN+rVV10": {"highest_filled": -5.38, "lowest_empty": -3.5}, "HSE06-D3(BJ)": {"highest_filled": -5.58, "lowest_empty": -3.25}}, "dipole_e_Å": 0.02, "positions_Å": "P1 0.10 1.16 15.04; P2 3.62 1.05 15.14; P3 7.82 0.89 15.32; Mg5 5.84 2.26 14.89; Ga10 1.89 -2.97 14.81; P17 5.74 4.00 13.12; Ga73 1.87 -0.59 15.79"}]}, "run_times": ["relaxations with the learned potential PET-MAD and D3(BJ), 2 runs (73 atoms): 50 to 85 s each on 8 vCPUs (AMD EPYC, Intel Xeon).", "r²SCAN+rVV10 relaxation in our DFT code, with the learned potential PET-MAD choosing the steps, 5 runs (73 atoms): 55 to 114 s each on 16 vCPUs (AMD EPYC, Intel Xeon).", "r²SCAN+rVV10 single point in our DFT code, with a search for lower electronic states, 5 runs (73 atoms): 111 to 263 s each on 16 vCPUs (AMD EPYC, AMD EPYC 9755, Intel Xeon).", "rev-vdW-DF2 single point in our DFT code, with a search for lower electronic states, 2 runs (73 atoms): 68 to 81 s each on 16 vCPUs (AMD EPYC 9755, Intel Xeon 6975P-C).", "RPBE single point in our DFT code, with a search for lower electronic states, 2 runs (73 atoms): 65 to 267 s each on 16 vCPUs (Intel Xeon).", "HSE06-D3(BJ) single point in our DFT code, with a search for lower electronic states, 2 runs (73 atoms): 529 to 623 s each on 16 vCPUs (AMD EPYC 9755, Intel Xeon 6975P-C).", "ωB97M-V single point in our DFT code, with a search for lower electronic states, 2 runs (73 atoms): 2,074 to 2,084 s each on 16 vCPUs (AMD EPYC 9755)."]}